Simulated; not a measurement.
{"formula": "ScHf3Mo8", "space_group": "R3m", "property": "Bader charges", "method": {"name": "r²SCAN, with Bader's analysis of the density", "program": "our DFT code", "known_error": "In our tests on over 100 crystals, our DFT code's and VASP's mean charges of an element differed by 0.01 e in the median, and by about 0.3 e at most, in perchlorates, where our DFT code's match a calculation with all the electrons."}, "notes": ["Sites are numbered by element in the order of the structure's list, and are given only where an element's atoms differ by 0.05 e or more.", "A Bader charge is not an oxidation state: in a salt it's usually smaller, and in an alloy it also counts how the atoms share the space.", "Our own script averages the atoms' charges, and gives any maximum of the density on a bond between two like atoms of a non-metal or metalloid to those atoms.", "Electrons between the atoms, as in an electride, count as an atom's unless the density has a maximum there.", "The values leave out spin–orbit coupling."], "values": {"mean_charges_e": {"Sc": 1.53, "Hf": 1.37, "Mo": -0.71}, "charges_of_unlike_sites_e": {"Hf1": 1.38, "Hf2": 1.4, "Hf3": 1.33}, "mean_basin_volumes_Å3": {"Sc": 11.0, "Hf": 15.2, "Mo": 19.8}}, "structure": {"cell": {"a": 5.338, "c": 26.152}, "sites": [["Sc", "3a", 0, 0, 0], ["Hf", "3a", 0, 0, 0.1253], ["Hf", "3a", 0, 0, 0.5003], ["Hf", "3a", 0, 0, 0.625], ["Mo", "3a", 0, 0, 0.3127], ["Mo", "3a", 0, 0, 0.8127], ["Mo", "9b", 0.1666, 0.8334, 0.8958], ["Mo", "9b", 0.1665, 0.8335, 0.3961]], "relaxed_in": "r²SCAN", "starting_structure": "a guess, made by putting other elements into another crystal's structure, and relaxing or resizing it with learned potentials"}, "ground_state": {"method": "r²SCAN", "program": "our DFT code", "energy_above_hull_meV_per_atom": 3, "magnetic_order": "none"}, "run_times": {"this_property": ["Our DFT code, r²SCAN single point with Bader charges (12 atoms, 500 k-points): 59 s on 4 vCPUs (AMD EPYC)."]}}